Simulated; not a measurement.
{"formula": "Ca2Ag2Si", "space_group": "C2/c", "property": "Bader charges", "method": {"name": "r²SCAN, with Bader's analysis of the density", "program": "our DFT code", "known_error": "In our tests on over 100 crystals, our DFT code's and VASP's mean charges of an element differed by 0.01 e in the median, and by about 0.3 e at most, in perchlorates, where our DFT code's match a calculation with all the electrons."}, "notes": ["A Bader charge is not an oxidation state: in a salt it's usually smaller, and in an alloy it also counts how the atoms share the space.", "Our own script averages the atoms' charges, and gives any maximum of the density on a bond between two like atoms of a non-metal or metalloid to those atoms.", "Electrons between the atoms, as in an electride, count as an atom's unless the density has a maximum there."], "values": {"mean_charges_e": {"Ca": 1.37, "Ag": -0.82, "Si": -1.09}, "mean_basin_volumes_Å3": {"Ca": 14.7, "Ag": 26.3, "Si": 29.9}}, "structure": {"cell": {"a": 9.894, "b": 5.817, "c": 8.082, "beta": 105.85}, "sites": [["Ca", "8f", 0.1542, 0.1264, 0.151], ["Ag", "8f", 0.1258, 0.3759, 0.4913], ["Si", "4e", 0, 0.6836, 0.25]], "relaxed_in": "r²SCAN", "starting_structure": "a guess, made by putting other elements into a known structure and scaling its cell"}, "ground_state": {"method": "r²SCAN", "program": "our DFT code", "energy_above_hull_meV_per_atom": 63, "magnetic_order": "none"}, "run_times": {"this_property": ["Our DFT code, r²SCAN single point with Bader charges (10 atoms, 405 k-points): 13 s on 16 vCPUs (AMD EPYC)."]}}